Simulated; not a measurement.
{"formula": "Ac3Re2O10", "space_group": "C2/m", "property": "effective masses", "method": {"name": "r²SCAN without spin–orbit coupling or phonons, as the bare bands' conductivity masses, averaged over each edge's carriers at 300 K", "program": "The DFT code and BoltzTraP2 26.3.1"}, "notes": ["A carrier's mass is the harmonic mean over directions.", "The distance to the next band is the least at one k-point, among the states within 0.1 eV of the edge.", "The masses are averaged over magnetic domains.", "Spin–orbit coupling on its heavy atoms can change the masses markedly.", "The moments are held in their order, which a real crystal may have lost at 300 K. Another order, even of nearly the same energy, can halve or double a heavy mass.", "Values are capped at 50 mₑ. A heavier mass is only rough, and the interpolation's noise can make it far too light.", "The remaining notes are on the crystal's structure and ground state.", "r²SCAN can choose the wrong magnetic order, or give one to a crystal that really has none."], "caution": "Some of these results are doubtful; see the notes after them.", "values": {"electron_mass_mₑ": 3.1, "electron_masses_by_direction_mₑ": {"at 12° from the normal to the bc plane": 2.3, "along b": 2.5, "at 12° from c": 8.1}, "electron_density_of_states_mass_mₑ": 3.5, "effective_density_of_conduction_states_at_300_K_per_cm3": 1.6e+20, "distance_to_the_next_conduction_band_of_its_spin_eV": 0.22, "hole_mass_mₑ": 8.2, "hole_masses_by_direction_mₑ": {"along [101]": 3.8, "along b": 11, "at 8° from [10−1]": "over 50"}, "hole_density_of_states_mass_mₑ": 11, "effective_density_of_valence_states_at_300_K_per_cm3": 9.3e+20, "distance_to_the_next_valence_band_of_its_spin_eV": 0.89}, "structure": {"cell": {"a": 8.1, "b": 8.084, "c": 7.252, "beta": 116.04}, "sites": [["Ac", "2a", 0, 0, 0], ["Ac", "4h", 0, 0.2579, 0.5], ["Re", "4i", 0.3658, 0, 0.8266], ["O", "4i", 0.1014, 0, 0.7226], ["O", "4i", 0.3223, 0, 0.5314], ["O", "4i", 0.3604, 0, 0.0976], ["O", "8j", 0.1345, 0.2706, 0.2092]], "relaxed_in": "r²SCAN", "starting_structure": "a guess, made by putting other elements into another crystal's structure, and relaxing or resizing it with learned potentials"}, "ground_state": {"method": "r²SCAN", "program": "dft", "energy_above_hull_meV_per_atom": 0, "magnetic_order": "antiferromagnetic"}, "notes_on_the_results": {"notes": ["Holes: 3.81 mₑ along [101], 11.2 along b and 65 at 8° from [10−1], with a harmonic mean of 8.16. Their density-of-states mass, with all bands and valleys, is 11.1 mₑ. At the edge's own wavevector, the next band of its spin lies 1.02 eV lower. Among the states within 0.1 eV of the edge, that vertical distance falls to about 0.89 eV.", "The gap of these bands, 0.47 eV, is well under HSE06's, 1.25, but HSE06 can overstate the gaps of such compounds, so either may be the nearer.", "The real crystal may be a metal, without these band edges.", "The magnetic cell is twice as large as the crystal's primitive cell. That folds the bands, so the next band can be the same one, brought from another wavevector.", "The remaining notes are on the crystal's structure and ground state.", "In r²SCAN, a gap as narrow as this crystal's is often half the real one, or less."], "on_the_method": {"known_error": "We have no test on magnets or on bands as narrow as its electrons' and holes', whose masses depend strongly on the functional, and whose real carriers often hop as small polarons."}}, "run_times": {"this_property": ["r²SCAN single point with band energies, 5 runs (30 atoms, 96 k-points, spin-polarised): from 71 s (bands at 1 k-point) to 16 min (bands at 296 k-points) on 16 vCPUs, summing to 25 min.", "BoltzTraP2, band interpolation and Boltzmann transport (30 atoms, 8 bands, 327 irreducible k-points): 5 s on 4 vCPUs (AMD EPYC).", "Together these used 6.7 vCPU-hours."]}}